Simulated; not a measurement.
{"formula": "Y6Mg23S", "space_group": "Fm-3m", "property": "orbital make-up of the electronic states", "method": {"name": "r²SCAN, with Löwdin's projections of the states", "program": "our DFT code", "known_error": "In our tests on 61 crystals, our DFT code and VASP agreed within 0.05 eV on a centre and 1 point on a share nine times in ten, but another choice of orbitals often changes a share by 10 to 60% of itself, and typically moves a centre by 0.1 eV, or by 0.3 for an early metal's d and 0.7 for a metal's p."}, "notes": ["Our DFT code projects the states on free atoms' orbitals, made orthogonal by Löwdin's method, and our own script averages over energy, so counts and shares are approximate.", "A shell's centre is the mean energy of the middle 80% of its filled states, over all its element's atoms, and its marks are the means around their 10% and 90% points. Its count includes its share of the bonds, so a formally empty shell has one too.", "Energies are from the Fermi level, and states are counted down to −17 eV. A shell may have gaps between its marks, so its centre is a mean and needn't be a level. Weight in a distant band can pull a mark far out, and the centre too.", "Densities of states are of both spins, and are converged to about 5%, except beside narrow peaks and in dips. Those at the Fermi level are averaged over about 0.1 eV, so beside a steep edge they take in its tail.", "The d shell of Y is wide enough to take in part of the neighbours' states, so its weight in the filled states and at the Fermi level can be too high."], "caution": "Some of these results are doubtful; see the notes after them.", "structure": {"cell": {"a": 14.231}, "sites": [["Y", "24e", 0.3048, 0, 0], ["Mg", "4a", 0, 0, 0], ["Mg", "24d", 0, 0.25, 0.25], ["Mg", "32f", 0.1207, 0.1207, 0.1207], ["Mg", "32f", 0.3305, 0.3305, 0.3305], ["S", "4b", 0.5, 0.5, 0.5]], "relaxed_in": "r²SCAN", "starting_structure": "a guess, made by putting other elements into another crystal's structure, and relaxing or resizing it with learned potentials"}, "values": {"filled_shells": {"Y 4d": {"electrons_per_atom": 2.6, "centre_eV": -1.36, "lower_mark_eV": -4.3, "upper_mark_eV": -0.2}, "S 3p": {"electrons_per_atom": 4.7, "centre_eV": -5.08, "lower_mark_eV": -5.4, "upper_mark_eV": -3.7}}, "states_at_the_fermi_level_per_eV_per_atom": 0.59, "mean_states_per_eV_per_atom_in_ranges_from_the_fermi_level": {"−1.5 to 0 eV": 0.54, "−0.3 to 0 eV": 0.56, "0 to 0.3 eV": 0.56, "0 to 1.5 eV": 0.53}, "shares_at_the_fermi_level_percent": {"Y 4d": 48, "the rest": 52}, "states_at_the_fermi_level_per_eV_per_atom_of_its_element": {"Y 4d": 1.41, "S 3p": 0.055}}, "ground_state": {"method": "r²SCAN", "program": "our DFT code", "energy_above_hull_meV_per_atom": 0, "magnetic_order": "none"}, "notes_on_the_results": {"notes": ["Within 1.5 eV of the Fermi level the density of states, per eV and atom and averaged over about 0.1 eV, is highest (0.75) at +1.30 eV. Within 1.5 eV of the Fermi level it is lowest (0.38) at +0.45 eV.", "The rest of the states lies in shells that aren't named, such as most elements' outer s, or in no orbital, as between the atoms. At the Fermi level it is so large that the named shells are a poor description. Most metals' empty p shells aren't projected on, so their neighbours' counts and shares take in part of that weight."]}, "run_times": {"this_property": ["Our DFT code, r²SCAN single point with density of states (30 atoms, 5×5×5 k-mesh, 8×8×8 k-mesh for the density of states): 33 s on 16 vCPUs (AMD EPYC)."]}}